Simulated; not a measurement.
{"material": "amorphous Ge₃₆Te₆₄", "family": "chalcogenide glasses", "design": {"Ge": 36, "As": 0, "Sb": 0, "Si": 0, "Ga": 0, "chalcogens": {"Te": 100}}, "nominal_atomic_percent": {"Ge": 36, "Te": 64.0}, "method": "One small cell of this glass, which a learned potential quenched from the melt. r²SCAN-D3 in the DFT code relaxed the atoms without spin, in a cell whose volume the potential had set, and HSE06 was run on the result. A gap lies between a cell's highest filled and lowest empty levels at Γ. The gap without tail states leaves about four orbitals per hundred atoms out of each band. The formation energy is from the elements' crystals, with no correction. The quench is many orders of magnitude faster than any real melt's, and the glass has no hydrogen or pores, so a deposited film may be denser or lighter. This composition may crystallise or unmix when it is really melted. In tests r²SCAN-D3 lowered the potential's resting cells by 20 to 75 meV/atom, so the potential's structures are approximate.", "check_against_measurements": "None of these values has been checked against measurements.", "atoms_in_the_cell": {"Ge": 29, "Te": 52}, "shows_crystalline_order": false, "formation_energy_ev_per_atom": 0.044, "r2scan_gap_ev": 0.472, "r2scan_gap_without_tail_states_ev": 0.913, "hse06_gap_ev": 0.732, "hse06_gap_without_tail_states_ev": 1.214, "relaxation": {"converged": true, "steps": 18, "energy_change_ev": -2.758, "largest_force_left_ev_per_angstrom": 0.03}, "structure_from_the_learned_potential": {"cubic_cell_side_angstrom": 13.917, "positions_angstrom": {"Ge": [[4.443, 2.738, 12.81], [1.609, 2.224, 7.275], [11.861, 9.92, 3.581], [2.202, 9.863, 5.61], [13.425, 7.316, 13.114], [3.686, 7.221, 7.791], [2.017, 2.438, 9.823], [13.287, 3.103, 1.463], [8.924, 12.167, 10.717], [10.708, 5.258, 1.002], [1.455, 11.356, 2.27], [8.919, 1.823, 8.964], [11.959, 3.685, 7.091], [5.367, 8.501, 9.226], [6.954, 5.036, 7.672], [8.431, 13.492, 3.887], [11.847, 9.697, 10.419], [0.869, 8.933, 2.399], [0.837, 0.756, 13.033], [8.032, 10.352, 2.525], [9.231, 4.371, 4.358], [6.231, 9.8, 12.44], [3.192, 6.862, 12.185], [4.935, 6.038, 1.242], [12.498, 0.67, 9.093], [6.676, 2.858, 2.173], [8.983, 8.562, 8.739], [13.574, 13.112, 2.377], [6.397, 13.361, 0.588]], "Te": [[3.897, 7.9, 5.294], [0.154, 0.149, 6.874], [6.987, 1.936, 13.511], [5.926, 0.442, 3.222], [12.623, 13.4, 13.88], [9.239, 11.261, 8.137], [6.412, 12.316, 11.599], [3.727, 1.732, 5.823], [10.222, 10.547, 12.289], [8.397, 5.704, 2.203], [4.43, 4.805, 8.374], [1.041, 13.895, 10.535], [12.562, 9.45, 1.039], [3.991, 3.47, 1.887], [1.792, 10.69, 8.064], [12.647, 3.416, 9.583], [0.184, 9.507, 11.634], [11.794, 12.435, 4.215], [7.574, 7.954, 10.945], [10.881, 6.403, 12.617], [10.629, 5.73, 6.106], [5.924, 10.832, 8.074], [9.022, 12.531, 1.29], [10.491, 2.168, 3.575], [5.391, 5.411, 12.486], [1.147, 7.381, 8.46], [12.069, 11.377, 8.403], [8.479, 4.308, 9.672], [0.666, 3.358, 13.106], [11.324, 7.477, 9.124], [12.881, 5.508, 2.452], [2.637, 11.475, 13.878], [3.138, 0.232, 0.374], [13.787, 8.615, 4.954], [6.101, 9.237, 1.113], [3.112, 11.862, 4.167], [3.768, 12.634, 7.943], [6.991, 11.335, 4.695], [9.627, 8.648, 3.792], [0.355, 4.109, 5.95], [4.598, 1.696, 10.231], [3.78, 9.332, 11.322], [10.686, 2.584, 0.704], [7.118, 3.461, 5.561], [10.484, 1.454, 6.818], [1.305, 5.715, 10.702], [7.411, 7.523, 6.871], [0.578, 1.493, 3.18], [3.608, 4.223, 4.619], [2.346, 6.968, 0.774], [6.769, 0.602, 8.288], [10.018, 0.636, 11.078]]}}, "structure_relaxed_by_dft": {"cubic_cell_side_angstrom": 13.917, "positions_angstrom": {"Ge": [[4.484, 2.892, 12.977], [1.762, 2.469, 7.475], [11.959, 9.848, 3.371], [2.117, 10.037, 5.757], [13.141, 7.15, 13.218], [4.03, 7.236, 7.692], [1.935, 2.452, 10.155], [13.238, 3.196, 1.491], [8.759, 12.198, 10.715], [10.494, 5.359, 0.921], [1.449, 11.309, 2.543], [9.138, 1.678, 8.671], [12.151, 3.656, 7.14], [5.365, 8.707, 9.195], [7.144, 4.882, 7.509], [8.193, 13.353, 4.08], [11.73, 9.72, 10.186], [1.007, 8.812, 2.644], [0.749, 0.736, 13.125], [8.056, 10.223, 2.473], [9.179, 4.32, 4.289], [6.652, 9.657, 12.601], [3.452, 6.836, 12.174], [4.88, 6.273, 1.466], [12.648, 0.416, 9.196], [6.536, 2.71, 2.423], [8.911, 8.496, 8.194], [13.581, 13.155, 2.529], [6.233, 13.214, 0.64]], "Te": [[3.926, 8.173, 5.25], [0.473, 0.174, 6.908], [6.937, 1.953, 13.707], [5.723, 0.27, 3.367], [12.587, 13.383, 0.118], [8.66, 11.403, 8.106], [6.359, 12.295, 11.717], [3.796, 1.871, 5.882], [9.962, 10.322, 12.061], [8.134, 5.564, 2.116], [4.669, 4.818, 8.443], [1.156, 13.713, 10.753], [12.974, 9.56, 0.893], [3.883, 3.718, 2.194], [2.047, 10.594, 8.352], [12.557, 3.593, 9.666], [13.861, 9.268, 11.54], [11.654, 12.317, 4.103], [7.511, 7.622, 10.222], [10.556, 6.581, 12.579], [10.831, 5.601, 5.861], [5.69, 10.994, 8.077], [8.865, 12.572, 1.399], [9.839, 1.97, 3.138], [5.668, 5.55, 12.792], [1.483, 7.361, 8.385], [11.922, 11.515, 8.346], [8.8, 4.176, 9.401], [0.549, 3.359, 13.071], [11.294, 7.49, 8.846], [12.742, 5.643, 2.327], [2.533, 11.518, 0.188], [2.985, 0.3, 0.535], [13.646, 8.803, 5.219], [5.744, 9.829, 1.303], [3.154, 12.004, 4.368], [2.986, 13.166, 7.842], [7.384, 10.844, 4.874], [9.862, 8.283, 3.025], [0.481, 4.225, 5.994], [4.604, 2.03, 10.452], [4.032, 9.295, 11.439], [10.712, 2.657, 0.591], [7.405, 3.025, 5.64], [10.935, 1.328, 6.7], [1.681, 5.675, 10.568], [7.472, 7.23, 6.329], [0.108, 1.687, 3.504], [3.92, 4.501, 4.956], [2.379, 7.077, 0.61], [7.074, 0.341, 7.987], [10.01, 0.605, 10.92]]}}, "run_times": ["a learned potential's quench at 0.5 K/ps in LAMMPS, 4 melts to a run, 4 runs (400 atoms): 4,213 to 4,802 s each on 4 vCPUs (AMD EPYC, Intel Xeon).", "a learned potential's quench of 6 small cells in LAMMPS (80 atoms): 265 s on 4 vCPUs (Intel Xeon).", "r²SCAN-D3 relaxation, 6 runs (80 to 81 atoms): 140 to 714 s each on 16 vCPUs (AMD EPYC, Intel Xeon).", "r²SCAN-D3 single point, 6 runs (80 to 81 atoms): 11 to 51 s each on 16 vCPUs (AMD EPYC, Intel Xeon).", "HSE06 single point, 6 runs (80 to 81 atoms): 29 to 112 s each on 16 vCPUs (AMD EPYC, Intel Xeon)."]}